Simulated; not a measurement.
{"capacitor": "A film of polar (Pca2₁) Hf₀.₅Zr₀.₅O₂ (001), 8 cation planes thick, at the polar bulk's lattice, between CoAl(110) electrodes, polarised upwards, with one O moved from the film's outermost layer into the electrode at the bottom face", "model": "It's a periodic stack at 0 K, which starts as one domain with abrupt, coherent interfaces, though the search may move their outermost anions. One slab of the electrode joins the film's top to the next image's bottom, which shorts the capacitor. The cell's area is 79.2 Å², each plane has 6 of the film's cations, and the electrodes are strained onto it. The alloy is one ordered arrangement, with the same composition in every layer, so its gap can differ from a random alloy's. Unless a change is named, the film starts stoichiometric, with each face ending in half of a plane of O, one for each outermost cation. Polarisation is counted from the cubic fluorite's, with every O kept between its two planes of cations.", "method": "Plane-wave PAW DFT in VASP 6.6.1 at 520 eV, with 2 irreducible k-points, Gaussian smearing of 0.15 eV and no spin. For each face the learned potential PET-MAD proposed structures, from a basin-hopping search of the registry and the outermost atoms' places, at one orientation of the electrode. Where it found several low ones, they were ranked by three DFT steps each, in a film of 6 cation planes whose middle was held as in the bulk. The whole stack's atoms and its third cell vector were then relaxed in r²SCAN+rVV10, with PET-MAD proposing the steps. Every other method is a single point on that structure. In that relaxed stack PET-MAD tried 18 anions to take and 24 places for the atom. After three DFT steps its best starts had 0.08 eV and 0.00 eV over the one that was relaxed in r²SCAN+rVV10, as a neutral cell. The defect repeats every 79 Å² (1.3×10¹⁴ cm⁻²), with its nearest image 5.2 Å away. A defect can trade electrons with the electrodes, and a charged one is then a sheet of charge, which can cost more than a dilute one would. No atom enters or leaves the cell. Where atoms took each other's sites, the defect is given where it ended. The emptied site is carried with the cation planes beside it. The bands' shifts are those of the electrostatic potential at the cations. A barrier is the distance from the Fermi level to the film's band edge, extrapolated to its outermost cations along the straight line of the electrostatic potential at its middle's atoms, whose slope is the field. In a polar (001) fluorite that line is fitted with a tail from each face, which falls to 31% a plane, so its field is the one that the middle would have without the faces' distortions. r²SCAN+rVV10's edges are those of a crystal that repeats the film's middle, on a Γ-centred mesh and without spin–orbit coupling. A layer's offset is null where it lacks a fifth or more of the bulk's anions. The outermost layer has the O on both sides of the outermost cations.", "known_errors": "Against measurements of which electrode takes more oxygen from Hf₀.₅Zr₀.₅O₂, three of four pairs are in the right order, which just misses our mark. TiN rightly comes before RuO₂, Mo and Pt, but W wrongly comes after Pt, by 0.3 eV (9%). Faces of nearly the same energy can have very different barriers, and the search can miss a lower one. Between HfO₂, Hf₀.₅Zr₀.₅O₂ and ZrO₂ on one electrode, beyond the usual shift between those films, 30% of the barriers differed by over 0.25 eV (14% of their mean), and the worst by 2.5 eV, which can reverse the change on switching. So such a difference may come from the face that was found, and not from the film or electrode.", "numerical_checks": "The relaxation took 4 DFT points, and left a largest force of 0.018 eV/Å. A single point with spin ended with moments of up to 1.11 µB, on Co, and an energy 0.420 eV a cell lower.", "doubts": ["The electrode is strained by up to 6.9%.", "In the capacitor that it's compared with, spin moves r²SCAN+rVV10's barriers by up to 0.114 eV (2.5% of its gap), and the voltage across the film from 1.178 to 1.279 V (by 9%)."], "the_film's_bulk": {"lattice": "stress-free", "atoms_in_its_cell": 12, "that_cell's_r²SCAN+rVV10_edges_A": [5.245, 5.035, 5.057], "angles_deg": [90.0, 90.0, 90.0], "gaps_eV": {"r²SCAN+rVV10": 4.59, "PBEsol": 4.03, "LDA": 3.97, "RPBE": 4.14, "TASK": 5.33, "HSE06": 5.75}, "the_polar_phase's_r²SCAN+rVV10_polarisation_across_the_film_uC_per_cm2": 54.7, "its_PBEsol_optical_permittivity": 5.22}, "the_electrodes": {"crystal": "CsCl-type CoAl", "face": "CoAl(110)", "r²SCAN+rVV10_bulk_a_b_c_A": [2.817, 2.817, 2.817], "principal_strains_to_fit_the_film_percent": [-5.2, -6.9], "atomic_planes": 5, "atoms_in_its_first_plane": {"Al": 8, "Co": 8}}, "energy_to_make_it_eV": {"r²SCAN+rVV10": 3.34, "PBEsol": 3.18, "LDA": 3.12, "RPBE": 3.31, "the_methods_agree_in_sign": "yes", "PBEsol_on_a_finer_k-mesh": 3.13, "r²SCAN+rVV10_with_spin": 3.19}, "without_the_defect": {"outcome": "It stays polar, with 119% of the bulk's polarisation across its middle.", "r²SCAN+rVV10_barriers_at_the_bottom_and_top_eV": {"for_electrons": [1.27, 2.44], "for_holes": [3.37, 2.19]}, "r²SCAN+rVV10_upward_field_MV_per_cm": 6.7}, "r²SCAN+rVV10_surroundings": {"the_emptied_site": {"height_above_the_bottom_cation_plane_A": -1.25, "its_nearest_atoms_before_A": "Co 1.93; Al 1.94; Zr 2.08; Hf 2.27; Al 2.33; O 2.52; O 2.54; O 2.73", "and_after_A": "Co 1.67; Zr 1.98; Al 2.10; O 2.22; Hf 2.32; O 2.34; Al 2.41"}, "the_moved_or_added_atom": {"height_above_the_bottom_cation_plane_A": -3.3, "its_nearest_atoms_A": "Al 1.77; Al 1.81; Co 1.89; Co 1.92; Co 1.97; O 2.33; Al 2.63; Al 2.86", "Bader_charge_e": -1.43, "depth_past_the_electrode's_first_plane_of_metal_A": 0.53}, "electrons_that_the_electrode's_own_atoms_gain_at_the_bottom_and_top_by_Bader": [-0.19, -0.08], "cation_planes_from_the_bottom": {"height_A": [0.0, 2.51, 5.04, 7.56, 10.08, 12.59, 15.08, 17.48], "cations'_offset_above_their_layer's_anions_A": [null, 0.33, 0.34, 0.34, 0.34, 0.35, 0.37, null], "that_offset_in_the_bulk_A": [0.29, 0.29, 0.29, 0.29, 0.29, 0.29, 0.29, 0.29], "states_at_the_Fermi_level_per_eV_and_cation": [0.057, 0.0033, 0.00017, 1.4e-05, 2.8e-05, 0.00039, 0.0042, 0.066], "cations'_mean_Bader_charge_e": [2.49, 2.67, 2.67, 2.67, 2.67, 2.67, 2.67, 2.38], "that_offset_without_the_defect_A": [null, 0.33, 0.34, 0.34, 0.35, 0.35, 0.37, null], "the_defect's_shift_of_the_bands_against_the_Fermi_level_eV": [0.06, 0.02, 0.02, 0.01, 0.01, 0.0, 0.0, -0.01]}}, "r²SCAN+rVV10_structure": {"formula": "O96Hf24Zr24Al40Co40", "cell_A": [[5.245, 0.0, 0.0], [0.005, 15.105, 0.0], [0.676, 3.38, 31.141]], "only_these_atoms_are_printed": "those within 4.5 Å of the defect", "the_emptied_site_x_y_z_A": [3.66, 8.53, -1.25], "atoms_x_y_z_A": "Co 3.67 1.68 -7.14; Al 2.36 14.89 -7.13; Al 5.00 14.89 -7.11; Co 3.68 13.01 -7.03; Co 3.64 14.96 -5.18; Al 2.33 1.71 -5.15; Co 1.07 14.89 -5.13; Al 5.01 1.69 -5.09; Al 4.99 13.02 -4.94; Co 3.68 3.57 -4.91; Al 2.36 13.03 -4.91; Co 3.66 11.15 -4.87; Co 3.69 7.34 -4.85; Al 2.36 9.23 -4.82; Al 4.97 9.24 -4.79; O 3.46 14.80 -3.30; Co 3.61 1.61 -3.22; Co 1.16 1.63 -3.13; Al 5.21 14.91 -3.06; Al 2.39 7.34 -2.91; Co 1.08 12.95 -2.87; Al 2.37 3.56 -2.84; Al 4.96 11.14 -2.83; Co 1.03 5.50 -2.81; Co 3.70 5.48 -2.79; Co 3.66 9.22 -2.77; Co 1.01 9.28 -2.75; Co 3.64 12.93 -2.70; Al 2.38 11.07 -2.69; Al 4.98 3.38 -2.68; Al 4.98 7.35 -2.39; Al 2.29 15.10 -1.96; O 0.99 14.02 -1.21; O 0.62 8.35 -1.09; O 3.56 14.09 -1.09; Hf 5.01 10.01 -0.09; Zr 2.35 7.66 -0.04; Hf 5.01 5.00 -0.02; Zr 2.38 12.70 0.01; Hf 5.00 15.01 0.16; O 3.29 11.00 0.60; O 3.28 5.99 0.64; O 0.64 11.71 0.65; O 3.25 0.98 0.66; O 0.70 6.60 0.76; O 3.96 8.62 1.07; O 1.32 9.09 1.18; Hf 0.11 7.69 2.48; Zr 2.73 10.04 2.48"}, "run_times": ["r²SCAN+rVV10 relaxation of the film's bulk crystal in VASP (12 atoms): 974 s on 32 vCPUs (AMD EPYC).", "r²SCAN+rVV10, PBEsol, LDA, RPBE, TASK band edges of the film's bulk crystal in VASP (12 atoms): 110 s on 32 vCPUs (AMD EPYC).", "HSE06 band edges of the film's bulk crystal in VASP (12 atoms): 2,856 s on 32 vCPUs (AMD EPYC).", "r²SCAN+rVV10 Berry phases and PBEsol optical permittivity of the film's bulk crystal in VASP (12 atoms): 1,084 s on 32 vCPUs (AMD EPYC).", "r²SCAN+rVV10 relaxation of an electrode's bulk crystal in VASP (2 atoms): 168 s on 16 vCPUs (AMD EPYC).", "search for an interface's structure with the learned potential PET-MAD, 2 runs (152 atoms): 1,067 to 1,241 s each on 32 vCPUs (AMD EPYC).", "first relaxation of a capacitor with the learned potential PET-MAD, 8 runs (188 to 224 atoms): 20 to 85 s each on 8 vCPUs (AMD EPYC, Intel Xeon).", "r²SCAN+rVV10 relaxation of a capacitor in VASP, with steps from PET-MAD, 13 runs (188 to 224 atoms): 2,325 to 12,995 s each on 32 vCPUs (AMD EPYC, Intel Xeon).", "search for a defect's site with the learned potential PET-MAD, 2 runs (224 atoms): 386 to 500 s each on 32 vCPUs (AMD EPYC, Intel Xeon).", "r²SCAN+rVV10 single point of a capacitor in VASP, with Bader charges by critic2, 2 runs (224 atoms): 2,121 to 2,404 s each on 32 vCPUs (AMD EPYC).", "PBEsol, LDA, RPBE single points of a capacitor in VASP, 2 runs (224 atoms): 1,674 to 1,947 s each on 32 vCPUs (AMD EPYC).", "PBEsol single point of a capacitor in VASP, 2 runs (224 atoms): 1,585 to 2,067 s each on 32 vCPUs (AMD EPYC).", "r²SCAN+rVV10 single point of a capacitor with spin in VASP, 2 runs (224 atoms): 2,866 to 5,606 s each on 32 vCPUs (AMD EPYC, Intel Xeon).", "single points of a capacitor in VASP, with no result: 2,812 s on 32 vCPUs (AMD EPYC).", "r²SCAN+rVV10 band edges and Berry phase of a crystal that repeats the film's middle in VASP (12 atoms): 76 s on 32 vCPUs (AMD EPYC)."]}